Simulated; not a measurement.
{"formula": "Ca2Pd3Al9", "space_group": "Cmcm", "property": "plasma frequency and Fermi velocity", "method": {"name": "r²SCAN", "program": "The DFT code and BoltzTraP2 26.3.1", "known_error": "In our tests on 28 metals, its plasma frequencies missed the measured ones by 13% in the median and were mostly too high, most of all in the magnets Fe and FeSn, at 1.7 and 2.6 times the measured."}, "notes": ["BoltzTraP2 interpolated the bands from 207 irreducible k-points. The sums over the Fermi surface are at 300 K, without spin–orbit coupling. The plasma frequency is Drude's, unscreened. All electrons are taken to have one mean free path λ, which isn't calculated. Correlations that make electrons heavier are left out."], "structure": {"cell": {"a": 13.153, "b": 7.675, "c": 9.495}, "sites": [["Ca", "8g", 0.1621, 0.1663, 0.25], ["Pd", "4a", 0, 0, 0], ["Pd", "8e", 0.3284, 0, 0], ["Al", "4c", 0, 0.8669, 0.25], ["Al", "8f", 0, 0.3338, 0.0511], ["Al", "8g", 0.1019, 0.5566, 0.25], ["Al", "16h", 0.1668, 0.1684, 0.5758]], "relaxed_in": "r²SCAN", "starting_structure": "a guess, made by putting other elements into another crystal's structure, and relaxing or resizing it with learned potentials"}, "values": {"plasma_frequency_eV": 3.14, "rms_fermi_velocity_1e5_m_per_s": 6.15, "resistivity_times_mean_free_path_1e-16_ohm_m2": 32.4, "lowest_plasma_frequency_eV": 2.19, "highest_plasma_frequency_eV": 3.56, "resistivity_times_mean_free_path_along_best_axis_1e-16_ohm_m2": 25.5, "resistivity_times_mean_free_path_along_worst_axis_1e-16_ohm_m2": 68.4}, "ground_state": {"method": "r²SCAN", "program": "dft", "energy_above_hull_meV_per_atom": 0, "magnetic_order": "none"}, "notes_on_the_results": {"notes": ["The plasma frequency is 3.56 eV along a, 3.48 along b and 2.19 along c, with a root mean square of 3.14. On their own k-mesh, these sums have 0.17 states per eV and atom at the Fermi level.", "The resistivity times λ is 25.5 × 10⁻¹⁶ Ω m² along a, 25.8 along b and 68.4 along c, with a harmonic mean of 32.4."]}, "run_times": {"this_property": ["r²SCAN single point with band energies, 5 runs (28 atoms, 96 k-points): from 12 s (bands at 36 k-points) to 92 s (bands at 320 k-points) on 16 vCPUs, summing to 3.8 min.", "BoltzTraP2, band interpolation and Boltzmann transport, 3 runs (28 atoms): from 4 s (6 bands, 36 irreducible k-points) to 6 s (7 bands, 207 irreducible k-points) on 4 vCPUs (AMD EPYC), summing to 15 s.", "Together these used 62 vCPU-minutes."]}}